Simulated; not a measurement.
{"formula": "Ba3Cu2Zn", "space_group": "P4/mmm", "property": "Bader charges", "method": {"name": "r²SCAN, with Bader's analysis of the density", "program": "our DFT code", "known_error": "In our tests on over 100 crystals, our DFT code's and VASP's mean charges of an element differed by 0.01 e in the median, and by about 0.3 e at most, in perchlorates, where our DFT code's match a calculation with all the electrons."}, "notes": ["A Bader charge is not an oxidation state: in a salt it's usually smaller, and in an alloy it also counts how the atoms share the space.", "Our own script averages the atoms' charges, and gives any maximum of the density on a bond between two like atoms of a non-metal or metalloid to those atoms.", "Electrons between the atoms, as in an electride, count as an atom's unless the density has a maximum there."], "values": {"mean_charges_e": {"Ba": 1.06, "Cu": -1.08, "Zn": -1.02}, "mean_basin_volumes_Å3": {"Ba": 29.9, "Cu": 32.0, "Zn": 34.9}}, "structure": {"cell": {"a": 3.964, "c": 12.005}, "sites": [["Ba", "1a", 0, 0, 0], ["Ba", "2g", 0, 0, 0.3255], ["Cu", "2h", 0.5, 0.5, 0.164], ["Zn", "1d", 0.5, 0.5, 0.5]], "relaxed_in": "r²SCAN", "starting_structure": "a guess, made by putting other elements into a structure that a learned potential had relaxed, and scaling its cell"}, "ground_state": {"method": "r²SCAN", "program": "our DFT code", "energy_above_hull_meV_per_atom": 127, "magnetic_order": "none"}, "run_times": {"this_property": ["Our DFT code, r²SCAN single point with Bader charges (6 atoms, 486 k-points): 13 s on 4 vCPUs (AMD EPYC)."]}}